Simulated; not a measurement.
{"formula": "Bi6TiV2O16", "space_group": "C2", "property": "Bader charges", "method": {"name": "r²SCAN, with Bader's analysis of the density", "program": "our DFT code", "known_error": "In our tests on over 100 crystals, our DFT code's and VASP's mean charges of an element differed by 0.01 e in the median, and by about 0.3 e at most, in perchlorates, where our DFT code's match a calculation with all the electrons."}, "notes": ["Sites are numbered by element in the order of the structure's list, and are given only where an element's atoms differ by 0.05 e or more.", "A Bader charge is not an oxidation state: in a salt it's usually smaller, and in an alloy it also counts how the atoms share the space.", "Our own script averages the atoms' charges, and gives any maximum of the density on a bond between two like atoms of a non-metal or metalloid to those atoms.", "The values leave out spin–orbit coupling."], "structure": {"cell": {"a": 15.642, "b": 5.554, "c": 11.473, "beta": 133.17}, "sites": [["Bi", "4c", 0.0059, 0, 0.3481], ["Bi", "4c", 0.164, 0.4983, 0.6794], ["Bi", "4c", 0.1757, 0.5588, 0.0157], ["Ti", "2a", 0, 0.966, 0], ["V", "4c", 0.1341, 0.4544, 0.2794], ["O", "2b", 0, 0.2461, 0.5], ["O", "2b", 0, 0.7611, 0.5], ["O", "4c", 0.0443, 0.6943, 0.1606], ["O", "4c", 0.0575, 0.1956, 0.1632], ["O", "4c", 0.1468, 0.4368, 0.4359], ["O", "4c", 0.1468, 0.7355, 0.8224], ["O", "4c", 0.1473, 0.915, 0.0664], ["O", "4c", 0.1499, 0.2307, 0.8182], ["O", "4c", 0.263, 0.4749, 0.3267]], "relaxed_in": "r²SCAN", "starting_structure": "a guess, made by putting other elements into another crystal's structure, and relaxing or resizing it with learned potentials"}, "values": {"mean_charges_e": {"Bi": 1.99, "Ti": 2.37, "V": 2.24, "O": -1.17}, "charges_of_unlike_sites_e": {"Bi1": 1.99, "Bi2": 2.02, "Bi3": 1.96, "O1": -1.24, "O2": -1.25, "O3": -1.16, "O4": -1.16, "O5": -1.06, "O6": -1.24, "O7": -1.22, "O8": -1.23, "O9": -1.1}, "mean_basin_volumes_Å3": {"Bi": 18.8, "Ti": 6.9, "V": 7.5, "O": 14.3}}, "ground_state": {"method": "r²SCAN", "program": "our DFT code", "energy_above_hull_meV_per_atom": 0, "magnetic_order": "none"}, "notes_on_the_results": {"notes": ["The remaining notes are on the crystal's structure and ground state.", "Without spin–orbit coupling, a wide gap in r²SCAN of an oxide of Bi is typically within about 10% of the measured edge of absorption."]}, "run_times": {"this_property": ["Our DFT code, r²SCAN single point with Bader charges (25 atoms, 120 k-points): 31 s on 16 vCPUs (AMD EPYC)."]}}